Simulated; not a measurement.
{"material": "I4/mmm La₂BiO₂(103) on R-3m CaGa₂As₂(10-14)", "family": "metals on semiconductors and insulators", "design": {"substrate": "CaGa2As2", "film": "La2BiO2", "fit": 1}, "method": "One abrupt interface between two stoichiometric slabs in vacuum, at 0 K, with the film strained to the substrate. Indices are on the axes of each space group's standard setting. Each crystal was relaxed beforehand in r²SCAN+rVV10 in VASP. The learned potential PET-MAD ranked its faces and endings, and with D3 chose the arrangement, and but for magnetic metals and some other magnets set the film's thinning and inner displacements and each slab's far face, which DFT holds as they are. r²SCAN+rVV10 in our DFT code (PAW, 480 eV, dipole correction) relaxed up to 6 Å on each side of the interface, and the same atoms of each slab alone, for up to three pairs of endings. The values are those of the pair with the highest work of separation less the cost of its two cuts, which is the potential's less what the bare slabs gain in DFT. Band edges are those of the unstrained bulk crystals in HSE06, plus any spin–orbit shift from r²SCAN in VASP, lined up by the atoms' potentials in each slab's middle, and followed to the interface along any field there.", "check_against_measurements": {"summary": "The barriers were compared with published measurements on 249 pairs, whatever face was measured and with a pair's two barriers related by its measured gap, and were 0.45 eV off for electrons and 0.53 for holes (root mean square), with the largest misses on wide gaps. Their differences between two substrates under one metal beat predicting none, though for electrons only narrowly without the gaps of over 5 eV, but those between two metals on one substrate didn't: they were 0.44 eV off against 0.38, though 70% of those measured at 0.2 eV or more had the right sign. The works were compared with those of 62 pairs, mostly from liquid drops on ceramics or glass and then raised by 28% (the median by which the solid metals' calculated surface energies exceed their liquids' measured surface tensions), and were 0.76 J/m² too high on average, most of all on nitrides, SiC and diamond, and their differences were worse than predicting none (1.04 against 0.54 J/m²). The dipole is unchecked. Where two metals' barriers were calculated to differ by 0.65 eV or more, the measured difference was typically a third of that, so a ranking of metals is the calculation's, and may not hold in real contacts. The 25 electron barriers that were calculated at 0.6 eV or less, with 1.5 eV or more for holes, were 0.5 eV too low on average. About a fifth of the library was added after this comparison: most of its magnets, ordered alloys and semimetals, every crystal of over 24 atoms, and those with Pr, Nd or a noble gas. Eleven electron barriers with those metals, seven of them Cr's, were then 0.77 eV off, or 0.43 without Cr on BN, which was 2.2 eV too low. Three more were stopped unfinished.", "properties": {"electron barrier": {"bar": "missed, with an error in a change of substrate of 0.63 eV, against a bar of 0.40 and 1.31 for predicting no change", "least_change_taken_as_resolved": "0.65 eV"}, "hole barrier": {"bar": "missed, with an error in a change of substrate of 0.80 eV, against a bar of 0.40 and 1.71 for predicting no change", "least_change_taken_as_resolved": "0.8 eV"}}, "failed": {"a barrier's change between two metals on one substrate": "an error of 0.44 eV, against a bar of 0.40 and 0.38 for predicting no change", "work of separation": "an error in a change of 1.04 J/m², against a bar of 0.45 and 0.54 for predicting no change"}}, "known_limit": "Against measurements of liquid metals on crystals with a gap, this method's works of separation did worse than predicting no change. They are those of ideal, clean faces, and can be many times the measured ones, above all on diamond, SiC and nitrides. Our DFT code often warns that a k-mesh, which is shifted off Γ, lacks the crystal's symmetry. For 107 bulk crystals with that warning, the HSE06 gaps were within 0.1 eV of VASP's. Its effect on the slabs is untested.", "warnings": ["Nothing tests whether the two crystals would react, or whether this interface could be grown. Other faces, endings or oxygen contents can give very different values."], "caution": "Some of these results are doubtful; see the notes after them.", "substrate": {"formula": "CaGa2As2", "space_group": "R-3m", "lattice_lengths_A": [3.976, 3.976, 24.89], "face": "(10-14)", "cells_in_the_ending": 1, "outer_planes_before_relaxing": "Ga, CaAs₂ at 0.6 Å, Ga at 1.2 Å", "hse06_gap_eV": 0.4, "r2scan_rvv10_gap_without_spin_orbit_coupling_eV": 0.18, "spin_orbit_coupling_included": true, "bare_ionisation_energy_eV": 3.22, "bare_electron_affinity_eV": 2.82}, "film": {"formula": "La2BiO2", "space_group": "I4/mmm", "lattice_lengths_A": [4.058, 4.058, 14.129], "face": "(103)", "cells_in_the_ending": 1, "outer_planes_before_relaxing": "O, La₂Bi at 0.8 Å, O at 1.5 Å", "note": "The lattice lengths are the unstrained crystal's, and the bare levels the strained film's.", "bare_work_function_eV": 3.77}, "fit": "2 cells of La₂BiO₂(103) on 2 of CaGa₂As₂(10-14), with [010] along [1-210], in 75.4 Å² and 120 atoms; the film is strained by +1.7% and −2.0% in the plane and +0.3% along its normal", "values": {"electron_barrier_eV": 0.92, "hole_barrier_eV": -0.52, "work_of_separation_J_per_m2": 1.33, "shortest_distance_across_A": 2.26, "interface_dipole_eV": 0.03}, "standard_errors": {"electron_barrier_eV": 0.52, "hole_barrier_eV": 0.52, "interface_dipole_eV": 0.52}, "definitions": {"electron_barrier_eV": "The substrate's conduction edge less the Fermi level.", "hole_barrier_eV": "The Fermi level less the substrate's valence edge.", "work_of_separation_J_per_m2": "The energy to part the interface into two relaxed slabs, with the film still strained.", "shortest_distance_across_A": "The shortest distance between an atom of the substrate and one of the film.", "interface_dipole_eV": "How far joining raises the film's levels against the substrate's, from where a common vacuum level puts them.", "standard_errors": "Rough allowances for tied endings, a field in a slab, charge in r²SCAN's bands or a semimetal's gap on the k-mesh. They aren't statistical, and leave out the method's own error."}, "search": ["the learned potential PET-MAD, with D3's dispersion, relaxed 32 placings, and has a work of separation of 1.36 J/m² for this one", "CaGa₂As₂ ends, before relaxing and in one cell of its face, in Ga, CaAs₂ at 0.6 Å, Ga at 1.2 Å", "La₂BiO₂ ends, before relaxing and in one cell of its face, in O, La₂Bi at 0.8 Å, O at 1.5 Å"], "other_endings": [], "bonding": "shortest distance across 2.26 Å (O–Ca, the film's atom first); contacts within 1.17 times their covalent radii and 0.7 Å of both atoms' shortest: O–Ca 2.7 per nm² at 2.26 Å, Bi–Ga 2.7 per nm² at 2.77 Å, La–As 5.3 per nm² at 3.27–3.36 Å", "structure": {"cell_A": [[3.976, 0.0, 0.0], [0.0, 18.965, 0.0], [0.0, 0.0, 48.0]], "symbols": "Ga As Ca As Ga Ga As Ca As Ga Ga As Ca As Ga Ga As Ca As Ga Ga As Ca As Ga Ga As Ca As Ga Ga As Ca As Ga Ga As Ca As Ga Ga As Ca As Ga Ga As Ca As Ga Ga As Ca As Ga Ga As Ca As Ga Ga As Ca As Ga Ga As Ca As Ga Ga As Ca As Ga Ga As Ca As Ga O La Bi La O O La Bi La O O La Bi La O O La Bi La O O La Bi La O O La Bi La O O La Bi La O O La Bi La O", "substrate_atoms": 80, "positions_from_the_learned_potential_A": [[1.99, 3.6, 6.89], [3.98, 5.05, 6.87], [1.98, 7.29, 7.03], [3.97, 18.88, 6.99], [1.99, 1.24, 7.56], [0.0, 5.27, 9.45], [1.99, 6.71, 9.94], [3.98, 8.96, 9.98], [1.99, 1.69, 10.09], [0.0, 3.14, 10.6], [1.99, 6.95, 12.44], [0.0, 8.4, 12.95], [1.99, 1.15, 13.02], [3.98, 3.38, 13.1], [1.99, 4.83, 13.61], [3.98, 8.61, 15.45], [1.99, 0.58, 15.96], [-0.0, 2.81, 16.04], [1.99, 5.05, 16.11], [0.0, 6.49, 16.62], [1.99, 0.8, 18.46], [0.0, 2.25, 18.97], [1.99, 4.48, 19.05], [3.98, 6.71, 19.12], [1.99, 8.16, 19.63], [3.98, 2.47, 21.47], [1.99, 3.91, 21.98], [-0.0, 6.15, 22.06], [1.99, 8.38, 22.14], [0.0, 0.35, 22.65], [1.97, 4.15, 24.49], [3.94, 5.59, 24.98], [1.92, 7.8, 25.15], [0.08, 0.57, 25.11], [2.09, 2.01, 25.66], [3.91, 5.91, 27.5], [1.87, 7.33, 28.1], [0.27, 0.1, 28.09], [2.22, 2.31, 28.11], [0.23, 3.74, 28.61], [1.99, 13.08, 6.89], [3.98, 14.53, 6.87], [1.98, 16.77, 7.03], [3.97, 9.4, 6.99], [1.99, 10.73, 7.56], [0.0, 14.76, 9.45], [1.99, 16.19, 9.94], [3.98, 18.44, 9.98], [1.99, 11.18, 10.09], [0.0, 12.62, 10.6], [1.99, 16.43, 12.44], [0.0, 17.88, 12.95], [1.99, 10.63, 13.02], [3.98, 12.86, 13.1], [1.99, 14.31, 13.61], [3.98, 18.1, 15.45], [1.99, 10.06, 15.96], [-0.0, 12.3, 16.04], [1.99, 14.53, 16.11], [0.0, 15.98, 16.62], [1.99, 10.28, 18.46], [0.0, 11.73, 18.97], [1.99, 13.96, 19.05], [3.98, 16.2, 19.12], [1.99, 17.64, 19.63], [3.98, 11.95, 21.47], [1.99, 13.4, 21.98], [-0.0, 15.63, 22.06], [1.99, 17.86, 22.14], [0.0, 9.83, 22.65], [2.0, 13.63, 24.49], [0.03, 15.08, 24.98], [2.05, 17.28, 25.15], [3.89, 10.06, 25.11], [1.88, 11.49, 25.66], [0.06, 15.39, 27.5], [2.1, 16.82, 28.1], [3.7, 9.59, 28.1], [1.75, 11.79, 28.11], [3.74, 13.22, 28.61], [0.99, 18.87, 41.13], [0.99, 2.14, 40.36], [0.99, 14.74, 40.47], [2.97, 17.95, 40.42], [2.98, 1.21, 39.59], [0.99, 2.57, 38.08], [2.98, 14.34, 37.34], [0.99, 17.44, 37.36], [2.98, 1.65, 37.22], [0.99, 13.4, 36.51], [2.93, 14.89, 35.02], [2.84, 17.16, 34.25], [0.88, 1.29, 34.25], [0.95, 13.96, 34.19], [0.86, 16.23, 33.41], [2.72, 17.69, 31.9], [2.58, 0.99, 31.2], [0.78, 4.13, 31.25], [0.74, 16.75, 31.07], [0.59, 0.11, 30.34], [2.98, 9.39, 41.13], [2.98, 11.62, 40.36], [2.97, 5.26, 40.47], [0.98, 8.47, 40.42], [0.99, 10.7, 39.59], [2.98, 12.05, 38.08], [0.99, 4.86, 37.34], [2.98, 7.96, 37.36], [0.99, 11.13, 37.22], [2.98, 3.91, 36.51], [1.03, 5.4, 35.02], [1.12, 7.67, 34.25], [3.09, 10.77, 34.25], [3.02, 4.47, 34.19], [3.1, 6.75, 33.41], [1.25, 8.21, 31.9], [1.38, 10.48, 31.21], [3.18, 13.6, 31.25], [3.22, 7.27, 31.07], [3.38, 9.59, 30.34]], "relaxed_positions_A": [[1.99, 3.6, 6.89], [3.98, 5.05, 6.87], [1.98, 7.29, 7.03], [3.97, 18.88, 6.99], [1.99, 1.24, 7.56], [0.0, 5.27, 9.45], [1.99, 6.71, 9.94], [3.98, 8.96, 9.98], [1.99, 1.69, 10.09], [0.0, 3.14, 10.6], [1.99, 6.95, 12.44], [0.0, 8.4, 12.95], [1.99, 1.15, 13.02], [3.98, 3.38, 13.1], [1.99, 4.83, 13.61], [3.98, 8.61, 15.45], [1.99, 0.58, 15.96], [0.0, 2.81, 16.04], [1.99, 5.05, 16.11], [0.0, 6.49, 16.62], [1.99, 0.8, 18.46], [0.0, 2.25, 18.97], [1.99, 4.48, 19.05], [3.98, 6.71, 19.12], [1.99, 8.16, 19.63], [3.98, 2.47, 21.47], [1.99, 3.91, 21.98], [0.0, 6.15, 22.06], [1.99, 8.38, 22.14], [0.0, 0.35, 22.65], [1.96, 4.14, 24.49], [3.94, 5.58, 25.0], [1.92, 7.8, 25.14], [0.09, 0.57, 25.12], [2.11, 2.01, 25.66], [3.88, 5.9, 27.5], [1.85, 7.31, 28.11], [0.27, 0.11, 28.08], [2.22, 2.32, 28.13], [0.24, 3.75, 28.64], [1.99, 13.08, 6.89], [3.98, 14.53, 6.87], [1.98, 16.77, 7.03], [3.97, 9.4, 6.99], [1.99, 10.73, 7.56], [0.0, 14.76, 9.45], [1.99, 16.19, 9.94], [3.98, 18.44, 9.98], [1.99, 11.18, 10.09], [0.0, 12.62, 10.6], [1.99, 16.43, 12.44], [0.0, 17.88, 12.95], [1.99, 10.63, 13.02], [3.98, 12.86, 13.1], [1.99, 14.31, 13.61], [3.98, 18.1, 15.45], [1.99, 10.06, 15.96], [0.0, 12.3, 16.04], [1.99, 14.53, 16.11], [0.0, 15.98, 16.62], [1.99, 10.28, 18.46], [0.0, 11.73, 18.97], [1.99, 13.96, 19.05], [3.98, 16.2, 19.12], [1.99, 17.64, 19.63], [3.98, 11.95, 21.47], [1.99, 13.4, 21.98], [0.0, 15.63, 22.06], [1.99, 17.86, 22.14], [0.0, 9.83, 22.65], [2.01, 13.62, 24.49], [0.04, 15.07, 25.0], [2.06, 17.29, 25.14], [3.88, 10.06, 25.12], [1.86, 11.49, 25.66], [0.09, 15.39, 27.5], [2.12, 16.8, 28.11], [3.7, 9.59, 28.08], [1.75, 11.8, 28.13], [3.73, 13.23, 28.64], [0.99, 19.02, 41.14], [0.99, 2.28, 40.38], [0.98, 14.88, 40.48], [2.97, 18.09, 40.43], [2.98, 1.36, 39.61], [0.99, 2.72, 38.1], [2.98, 14.48, 37.36], [0.99, 17.59, 37.38], [2.98, 1.8, 37.24], [0.99, 13.54, 36.53], [2.93, 14.96, 35.03], [2.83, 17.21, 34.25], [0.87, 1.32, 34.27], [0.95, 14.01, 34.21], [0.85, 16.27, 33.41], [2.7, 17.67, 31.89], [2.58, 0.97, 31.19], [0.82, 4.0, 31.33], [0.72, 16.73, 31.06], [0.58, 0.08, 30.32], [2.98, 9.53, 41.14], [2.98, 11.77, 40.38], [2.97, 5.4, 40.48], [0.98, 8.61, 40.43], [0.99, 10.84, 39.61], [2.98, 12.2, 38.1], [0.99, 5.0, 37.36], [2.98, 8.1, 37.38], [0.99, 11.28, 37.24], [2.98, 4.06, 36.53], [1.04, 5.47, 35.03], [1.13, 7.73, 34.25], [3.1, 10.8, 34.27], [3.01, 4.53, 34.21], [3.12, 6.78, 33.41], [1.27, 8.19, 31.89], [1.39, 10.46, 31.19], [3.15, 13.48, 31.33], [3.25, 7.25, 31.06], [3.39, 9.57, 30.32]], "largest_force_eV_per_A": 0.016}, "notes_on_the_results": {"warnings": ["The Fermi level has reached r²SCAN's own valence band, whose carriers hold it back, so the barriers are less sure. The edges are read just behind the relaxed atoms.", "A negative barrier's size isn't reliable, since the edges were corrected after the charge had settled, and the k-mesh misses the band's extremum. It means that there is little or no barrier, and that the other is about the gap."]}, "run_times": ["structure search with the learned potential PET-MAD and D3 (120 atoms): 215 s on 16 vCPUs (AMD EPYC).", "r²SCAN+rVV10 potentials and edges of a bulk crystal in our DFT code (5 atoms): 6 s on 16 vCPUs (AMD EPYC).", "HSE06 band edges of a bulk crystal in our DFT code (5 atoms): 18 s on 16 vCPUs (AMD EPYC).", "r²SCAN+rVV10 relaxation of a slab in our DFT code, 3 runs (40 to 120 atoms): 124 to 517 s each on 16 vCPUs (Intel Xeon).", "r²SCAN+rVV10 single point of a slab in our DFT code, 3 runs (40 to 120 atoms): 97 to 742 s each on 16 vCPUs (AMD EPYC, Intel Xeon)."]}